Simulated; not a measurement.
{"subject": "Diffusion of H along the coincidence interface of Ir(111) with N-terminated TiN(111)", "series": ["Solutes and the host's own atoms diffusing along the coincidence interface of Ir(111) with N-terminated TiN(111), in which the moving element changes", "Diffusion of H along interfaces of Ir (fcc), in which the liner or cap changes"], "method": "Plane-wave PAW r²SCAN, at a cutoff of 570 eV, with no spin–orbit coupling, zero-point energy, tunnelling or entropy. The periodic cell has 184 sites and one defect, 10.9 Å from its images. Its size is fixed, as are the atoms at its second interface, 12.8 Å away through the Ir and 9.0 Å on the other side. The perfect crystal's cell has 108 sites, and meshes that are about as dense. A learned potential proposed the defect's forms and the hops between them, some of several atoms at once, from 4.5 Å into the Ir, where heights are negative, to 1.0 Å beyond the interface. The guest wasn't tried on the sites of the TiN or inside that, where it may lie lower. An optimiser of ours then relaxed on r²SCAN's forces the forms that might be lowest, and the forms and saddles of the lowest routes, aiming at 0.03 eV/Å, on 4 k-points and with a Gaussian smearing of 0.25 eV. Those runs had no spin. Hops in which atoms pass from site to site in a ring round the cell were left out. Each relaxed hop was traced from end to end, in steps that move no atom by more than about 0.7 Å, so a short one may have no points but its ends and its top. No frequencies were calculated. Each energy is a single point on 25 k-points, with a search for lower electronic states, extrapolated from a smearing of 0.15 eV. There the program solves a few k-points and interpolates to the rest, and the search's trials take a coarser mesh. The other methods are such single points on r²SCAN's deciding structures, on 25 k-points, scaled to their own volume of Ir: PBEsol (480 eV, lengths × 0.9959) and RPBE (480 eV, lengths × 1.011). Lengths, charges and moments are r²SCAN's. A route is a chain of hops that carries H on without end, at least partly along the named direction, and its migration barrier is its highest point over that defect's lowest form. Each activation energy counts from the lowest state in its own cell, so where the interface binds the mover it can have a higher one than the crystal and still carry more. An activation energy adds the cost of forming that defect from the lowest state of H in the same cell, with the host's atoms taken from or given to the perfect crystal. H was made to travel only as an interstitial.", "known_errors": "In random cases without a gap, a second search, twice as hard and on another potential, changed the easiest direction's value by 0.03 eV on average (2% of the mean value), and by over 0.1 eV in 4 of 32, and the other direction's by 0.02 eV on average (1% of the mean value), and by over 0.1 eV in 3 of 32. In tests, mostly of metals' grain boundaries, a new search in a cell of about twice the area changed the easiest direction's value by 0.15 eV on average (8% of the mean value), and by over 0.1 eV in 7 of 12, and the other direction's by 0.13 eV on average (6% of the mean value), and by over 0.1 eV in 3 of 11. One ordered boundary or interface at 0 K isn't a real one, which is more disordered and has many routes.", "lab_check": "This sort missed its lab check, of activation energies along wires' interfaces. Differences between liners or caps were off by 0.39 eV, or 128% of their measured size. Real liners and caps are often amorphous, and ours are crystals.", "clean_interface": {"method": "r²SCAN", "surface_cells_of_wire_and_partner": [16, 13], "angle_between_their_shortest_lattice_vectors_deg": 13.9, "wire_strain_percent": 0, "partner_principal_strains_percent": [0.8, 0.8], "wire_thickness_A": 12.8, "partner_thickness_A": 8.9, "wire_atoms_in_a_full_layer": 16, "wire_atoms_added_at_the_interface": -3, "wires_outer_layers": [{"atoms": 13, "spacing_from_the_partners_first_layer_A": 1.87}], "pairs_across_the_interface": {"Ir-N": {"shortest_A": 1.98, "within_2.54_A": {"pairs_per_nm2": 12.7, "mean_A": 2.0}}, "Ir-Ti": {"shortest_A": 2.95, "within_3.61_A": {"pairs_per_nm2": 29.3, "mean_A": 3.27}}}, "work_of_separation_J_m2": 2.52, "parted_face": "The faces keep the interface's own arrangement or number of atoms, so they aren't both perfect.", "work_of_adhesion_against_a_perfect_face_J_m2": 1.86, "work_of_parting_one_layer_within_the_wire_J_m2": 4.74, "found_by": "learned potentials' searches over translations and the number of the wire's atoms, with the lowest forms relaxed in r²SCAN. The orientation and termination were chosen, and the interface was kept sharp."}, "in_the_perfect_crystal": [{"defect": "H on a site", "searched": {"PET-MAD": {"starts": 5, "forms": 1}, "r²SCAN": {"forms": 1}}, "forms": [{"form": "A", "H": {"neighbours_A": {"Ir": [1.84, 1.84, 1.84]}, "next_atom_beyond_those_A": 2.98, "Voronoi_volume_A3": 12.5, "from_the_nearest_Ir_site_A": 1.27, "Bader_charge_e": -0.08}, "over_the_lowest_form_eV": {"r²SCAN": 0.0}}], "lowest_form_over_the_lowest_state_of_H_here_eV": {"r²SCAN": 0.68, "PBEsol": 0.99, "RPBE": 0.7}}, {"defect": "H as an interstitial", "searched": {"PET-MAD": {"starts": 23, "forms": 2, "paths": 8}, "r²SCAN": {"forms": 2, "paths": 1}}, "forms": [{"form": "A", "H": {"neighbours_A": {"Ir": [1.95, 1.96, 1.96, 1.98, 1.98, 1.98]}, "next_atom_beyond_those_A": 3.32, "Voronoi_volume_A3": 7.6, "Bader_charge_e": -0.02}, "over_the_lowest_form_eV": {"r²SCAN": 0.0}}, {"form": "B", "H": {"neighbours_A": {"Ir": [1.77, 1.77, 1.77, 1.77]}, "next_atom_beyond_those_A": 3.19, "Voronoi_volume_A3": 8.7, "Bader_charge_e": -0.19}, "over_the_lowest_form_eV": {"r²SCAN": 0.16}}], "lowest_form_over_the_lowest_state_of_H_here_eV": {"r²SCAN": 0.0, "PBEsol": 0.0, "RPBE": 0.0}, "main_hops": [{"hop": 1, "between_forms": ["A", "B"], "atoms_that_move_A": [["H", 1.65]], "H_at_the_top": {"neighbours_A": {"Ir": [1.69, 1.7, 1.7]}, "next_atom_beyond_those_A": 2.22, "Voronoi_volume_A3": 8.5, "Bader_charge_e": -0.14}, "top_over_its_two_ends_eV": {"r²SCAN": [0.3, 0.14]}, "top_over_the_lowest_form_eV": {"r²SCAN": 0.3}}], "lowest_route_in_any_direction": {"hops_in_a_repeat": 2, "repeat_A": 2.72, "highest_hop": 1, "migration_barrier_eV": {"r²SCAN": 0.3, "PBEsol": 0.43, "RPBE": 0.31}}}], "at_the_interface": [{"defect": "H on a site", "searched": {"PET-MAD": {"starts": 45, "forms": 31}, "r²SCAN": {"forms": 3}}, "forms": [{"form": "A", "H": {"height_A": -0.13, "neighbours_A": {"N": [1.02]}, "next_atom_beyond_those_A": 2.65, "Voronoi_volume_A3": 18.2, "from_the_nearest_Ir_site_A": 1.42, "Bader_charge_e": 0.4}, "over_the_lowest_form_eV": {"r²SCAN": 0.0}}], "lowest_form_over_the_lowest_state_of_H_here_eV": {"r²SCAN": 0.0, "PBEsol": 0.2, "RPBE": 0.0}}, {"defect": "H as an interstitial", "searched": {"PET-MAD": {"starts": 224, "forms": 76, "paths": 321}, "r²SCAN": {"forms": 10, "paths": 8, "further_tops_looked_at": 10}}, "forms": [{"form": "A", "H": {"height_A": -1.41, "neighbours_A": {"Ir": [1.69, 1.74]}, "next_atom_beyond_those_A": 2.31, "Voronoi_volume_A3": 14.7, "Bader_charge_e": -0.06}, "over_the_lowest_form_eV": {"r²SCAN": 0.0}}, {"form": "B", "H": {"height_A": -1.0, "neighbours_A": {"Ir": [1.71, 1.78]}, "next_atom_beyond_those_A": 2.37, "Voronoi_volume_A3": 12.3, "Bader_charge_e": -0.05}, "over_the_lowest_form_eV": {"r²SCAN": 0.03}}, {"form": "C", "H": {"height_A": -1.04, "neighbours_A": {"Ir": [1.69, 1.87]}, "next_atom_beyond_those_A": 2.13, "Voronoi_volume_A3": 11.6, "Bader_charge_e": -0.07}, "over_the_lowest_form_eV": {"r²SCAN": 0.21}}, {"form": "D", "H": {"height_A": -1.03, "neighbours_A": {"Ir": [1.7, 1.83]}, "next_atom_beyond_those_A": 2.15, "Voronoi_volume_A3": 11.6, "Bader_charge_e": -0.08}, "over_the_lowest_form_eV": {"r²SCAN": 0.23}}, {"form": "E", "H": {"height_A": -1.1, "neighbours_A": {"Ir": [1.69, 1.85]}, "next_atom_beyond_those_A": 2.33, "Voronoi_volume_A3": 11.9, "Bader_charge_e": -0.04}, "over_the_lowest_form_eV": {"r²SCAN": 0.26}}, {"form": "F", "H": {"height_A": -2.16, "neighbours_A": {"Ir": [1.82, 1.85, 1.87]}, "next_atom_beyond_those_A": 2.75, "Voronoi_volume_A3": 12.4, "Bader_charge_e": -0.09}, "over_the_lowest_form_eV": {"r²SCAN": 0.27}}, {"form": "G", "H": {"height_A": -1.13, "neighbours_A": {"Ir": [1.74, 1.77]}, "next_atom_beyond_those_A": 2.3, "Voronoi_volume_A3": 11.7, "Bader_charge_e": -0.05}, "over_the_lowest_form_eV": {"r²SCAN": 0.27}}], "lowest_form_over_the_lowest_state_of_H_here_eV": {"r²SCAN": 0.0, "PBEsol": 0.0, "RPBE": 0.29}, "main_hops": [{"hop": 1, "between_forms": ["F", "G"], "atoms_that_move_A": [["H", 1.68]], "H_at_the_top": {"height_A": -1.92, "neighbours_A": {"Ir": [1.77, 1.81]}, "next_atom_beyond_those_A": 2.16, "Voronoi_volume_A3": 12.0, "Bader_charge_e": -0.02}, "top": "A saddle that converged only to 0.18 eV/Å.", "top_over_its_two_ends_eV": {"r²SCAN": [0.12, 0.12]}, "top_over_the_lowest_form_eV": {"r²SCAN": 0.39}}, {"hop": 2, "between_forms": ["D", "C"], "atoms_that_move_A": [["H", 2.12]], "H_at_the_top": {"height_A": -1.06, "neighbours_A": {"Ir": [1.73, 1.97, 2.25, 2.25], "N": [2.36]}, "next_atom_beyond_those_A": 2.7, "Voronoi_volume_A3": 11.5, "Bader_charge_e": -0.05}, "top_over_its_two_ends_eV": {"r²SCAN": [0.18, 0.2]}, "top_over_the_lowest_form_eV": {"r²SCAN": 0.41}}, {"hop": 3, "between_forms": ["D", "E"], "atoms_that_move_A": [["H", 2.24]], "H_at_the_top": {"height_A": -1.55, "neighbours_A": {"Ir": [1.66, 1.67, 1.82]}, "next_atom_beyond_those_A": 2.62, "Voronoi_volume_A3": 11.3, "Bader_charge_e": -0.14}, "top_over_its_two_ends_eV": {"r²SCAN": [0.65, 0.61]}, "top_over_the_lowest_form_eV": {"r²SCAN": 0.88}}, {"hop": 4, "between_forms": ["C", "G"], "atoms_that_move_A": [["H", 2.22]], "H_at_the_top": {"height_A": -1.57, "neighbours_A": {"Ir": [1.66, 1.67, 1.81]}, "next_atom_beyond_those_A": 2.59, "Voronoi_volume_A3": 11.1, "Bader_charge_e": -0.14}, "top_over_its_two_ends_eV": {"r²SCAN": [0.69, 0.63]}, "top_over_the_lowest_form_eV": {"r²SCAN": 0.91}}], "lowest_route_along_[-101]": {"hops_in_a_repeat": 6, "repeat_A": {"[-101]": 5.44, "[1-21]": 9.42}, "highest_hop": 4, "migration_barrier_eV": {"r²SCAN": 0.91, "PBEsol": 0.97, "RPBE": 0.81}}, "lowest_route_along_[1-21]": {"hops_in_a_repeat": 6, "repeat_A": {"[-101]": 5.44, "[1-21]": 9.42}, "highest_hop": 4, "migration_barrier_eV": {"r²SCAN": 0.91, "PBEsol": 0.97, "RPBE": 0.81}}}], "result": {"in the perfect crystal": {"carried_in_r²SCAN_by": "H as an interstitial", "activation_energy_eV": {"r²SCAN": 0.3, "PBEsol": 0.43, "RPBE": 0.31}}, "along [-101]": {"carried_in_r²SCAN_by": "H as an interstitial", "activation_energy_eV": {"r²SCAN": 0.91, "PBEsol": 0.97, "RPBE": 1.09}}, "along [1-21]": {"carried_in_r²SCAN_by": "H as an interstitial", "activation_energy_eV": {"r²SCAN": 0.91, "PBEsol": 0.97, "RPBE": 1.09}}, "segregation_energy_eV_negative_if_bound": {"r²SCAN": -1.16, "PBEsol": -1.09, "RPBE": -1.3}, "easiest_top_over_the_lowest_state_in_the_perfect_crystal_eV": {"r²SCAN": -0.25, "PBEsol": -0.12, "RPBE": -0.21}, "easiest_direction_less_the_perfect_crystal_eV": {"r²SCAN": 0.61, "PBEsol": 0.54, "RPBE": 0.78}, "agreement": "The methods agree on the sign. In r²SCAN, PBEsol and RPBE the activation energy is higher along the interface. They span 0.24 eV, or 31% of the largest.", "with_the_segregation_energy_counted": {"about": "That difference plus the segregation energy is the change in the activation energy of the flux of H, while it's dilute and in equilibrium with the perfect crystal. A strongly bound one soon fills its sites, and then gains less.", "easiest_direction_less_the_perfect_crystal_eV": {"r²SCAN": -0.56, "PBEsol": -0.55, "RPBE": -0.52}, "agreement": "The methods agree on the sign. In r²SCAN, PBEsol and RPBE that flux has a lower activation energy along the interface. They span 0.04 eV, or 7% of the largest."}, "log10_rates": {"about": "The common logarithm of (kT/h) exp(−E/kT), per second, with that activation energy as E. The prefactor is assumed, and entropies and correlation are left out, so it may be off by a few powers of ten.", "at_100_C": {"easiest direction": {"r²SCAN": 0.6, "PBEsol": -0.2, "RPBE": -1.8, "spread": 2.4}, "perfect crystal": {"r²SCAN": 8.8, "PBEsol": 7.1, "RPBE": 8.7, "spread": 1.7}}, "at_400_C": {"easiest direction": {"r²SCAN": 6.3, "PBEsol": 5.9, "RPBE": 5.0, "spread": 1.3}, "perfect crystal": {"r²SCAN": 10.9, "PBEsol": 9.9, "RPBE": 10.8, "spread": 1.0}}}}, "structures": {"of": "H as an interstitial, at the interface, relaxed in r²SCAN", "cell_A": [[10.8748, 0.0, 0.0], [-5.4374, 9.4178, 0.0], [0.0246, 1.0838, 21.7513]], "interface_at_z_A": 10.88, "symbols": "Ir Ir Ir Ir Ir Ir Ir Ir Ir Ir Ir Ir Ir Ir Ir Ir Ti Ti Ti Ti Ti Ti Ti Ti Ti Ti Ti Ti Ti N N N N N N N N N N N N N Ir Ir Ir Ir Ir Ir Ir Ir Ir Ir Ir Ir Ir Ir Ir Ir Ir Ir Ir Ir Ir Ir Ir Ir Ir Ir Ir Ir Ir Ir Ir Ir Ir Ir Ir Ir Ir Ir Ir Ir Ir Ir Ir Ir Ir Ir Ir Ir Ir Ir Ir Ir Ir Ir Ir Ir Ir Ir Ir Ir Ir Ir Ir Ir Ir Ir Ir Ir Ir Ir Ir Ir Ir Ir Ir Ir Ir N N N N N N N N N N N N N Ti Ti Ti Ti Ti Ti Ti Ti Ti Ti Ti Ti Ti N N N N N N N N N N N N N Ti Ti Ti Ti Ti Ti Ti Ti Ti Ti Ti Ti Ti N N N N N N N N N N N N N H", "lowest_form_A": [[5.29, 10.16, 20.67], [9.23, 3.09, 20.64], [7.95, 5.56, 20.82], [6.76, 7.88, 20.67], [-2.85, 10.26, 20.67], [1.11, 3.15, 20.68], [-0.32, 5.43, 20.66], [-1.41, 7.91, 20.64], [-0.14, 10.37, 20.66], [3.84, 3.27, 20.67], [2.39, 5.57, 20.67], [1.18, 7.92, 20.71], [2.51, 10.25, 20.71], [6.53, 3.37, 20.66], [5.17, 5.69, 20.64], [3.86, 7.93, 20.71], [-1.74, 6.81, 17.89], [-3.87, 8.96, 17.81], [6.26, 5.95, 17.87], [-0.41, 1.74, 17.83], [4.16, 8.18, 17.8], [3.39, 5.27, 17.8], [8.43, 3.88, 17.87], [7.55, 0.94, 17.8], [1.25, 7.51, 17.8], [0.48, 4.67, 17.81], [5.47, 3.04, 17.79], [-0.9, 9.64, 17.83], [2.5, 2.42, 17.76], [-3.46, 7.29, 18.78], [5.38, 9.48, 18.75], [4.62, 6.47, 18.8], [8.8, 2.2, 18.81], [2.51, 8.69, 18.97], [1.76, 5.81, 18.75], [6.7, 4.22, 18.77], [5.82, 1.37, 18.75], [-0.46, 7.97, 18.8], [-1.16, 5.14, 18.77], [3.79, 3.55, 18.68], [-2.59, 10.16, 18.69], [0.88, 2.96, 18.69], [-4.26, 8.4, 1.11], [-0.23, 1.31, 1.11], [-1.6, 3.64, 1.15], [-2.9, 6.07, 1.15], [-1.56, 8.41, 1.12], [2.49, 1.34, 1.1], [1.11, 3.66, 1.11], [-0.2, 6.03, 1.11], [1.12, 8.41, 1.14], [5.18, 1.37, 1.11], [3.82, 3.7, 1.11], [2.48, 6.03, 1.14], [3.86, 8.39, 1.13], [7.89, 1.32, 1.11], [6.52, 3.72, 1.15], [5.22, 6.08, 1.11], [-2.95, 7.62, 3.35], [1.12, 0.56, 3.33], [-0.24, 2.9, 3.33], [-1.59, 5.26, 3.36], [-0.22, 7.62, 3.35], [3.83, 0.56, 3.34], [2.47, 2.91, 3.34], [1.13, 5.26, 3.33], [2.49, 7.62, 3.33], [6.56, 0.55, 3.32], [5.2, 2.9, 3.35], [3.85, 5.27, 3.34], [5.22, 7.62, 3.32], [9.28, 0.55, 3.33], [7.92, 2.9, 3.34], [6.57, 5.26, 3.34], [-1.59, 6.84, 5.55], [-2.97, 9.2, 5.57], [1.12, 2.13, 5.57], [-0.22, 4.48, 5.56], [1.13, 6.84, 5.56], [-0.25, 9.19, 5.56], [3.83, 2.12, 5.56], [2.49, 4.49, 5.55], [3.86, 6.83, 5.57], [2.48, 9.19, 5.56], [6.55, 2.12, 5.56], [5.21, 4.47, 5.56], [6.57, 6.82, 5.55], [5.19, 9.18, 5.56], [9.28, 2.12, 5.56], [7.93, 4.47, 5.57], [-0.22, 6.08, 7.77], [-1.64, 8.41, 7.78], [2.44, 1.38, 7.82], [1.18, 3.75, 7.79], [2.52, 6.09, 7.78], [1.11, 8.44, 7.78], [5.15, 1.36, 7.78], [3.87, 3.71, 7.74], [5.23, 5.99, 7.77], [3.85, 8.4, 7.78], [7.9, 1.31, 7.78], [6.58, 3.65, 7.79], [-2.93, 6.02, 7.77], [-4.36, 8.38, 7.77], [-0.26, 1.34, 7.77], [-1.56, 3.67, 7.78], [1.21, 5.42, 9.93], [-0.29, 7.71, 9.94], [3.6, 0.56, 9.97], [2.68, 3.14, 10.07], [2.49, 7.87, 9.93], [6.37, 0.72, 9.93], [6.7, 5.08, 9.94], [5.09, 7.34, 9.95], [-4.64, 9.81, 9.96], [8.13, 2.72, 9.94], [-1.51, 5.23, 9.93], [-3.05, 7.53, 9.94], [-0.06, 2.92, 9.93], [8.76, 2.16, 11.77], [6.66, 4.4, 11.81], [5.91, 1.41, 11.76], [4.63, 6.56, 11.75], [3.73, 3.61, 11.74], [2.99, 0.67, 11.87], [2.56, 8.67, 11.76], [1.65, 5.76, 11.85], [0.82, 2.87, 11.76], [5.44, 9.46, 11.76], [-0.38, 7.92, 11.91], [-1.29, 5.08, 11.91], [-3.31, 7.27, 11.9], [-0.86, 3.35, 12.76], [7.91, 5.58, 12.81], [7.1, 2.69, 12.72], [5.86, 7.76, 12.76], [4.96, 4.86, 12.67], [4.25, 1.92, 12.64], [3.78, 9.91, 12.79], [2.93, 6.99, 12.72], [2.08, 4.06, 12.73], [1.28, 1.17, 12.76], [0.9, 9.16, 12.77], [0.01, 6.23, 12.8], [-2.02, 8.42, 12.81], [8.36, 3.86, 14.11], [6.27, 6.04, 14.11], [5.44, 3.12, 14.06], [4.19, 8.21, 14.07], [3.36, 5.31, 14.06], [2.51, 2.41, 14.07], [7.54, 0.95, 14.08], [1.28, 7.48, 14.11], [0.42, 4.58, 14.11], [-0.42, 1.7, 14.07], [-0.82, 9.65, 14.1], [-1.67, 6.76, 14.16], [-3.76, 8.93, 14.12], [-1.26, 5.08, 15.33], [-3.36, 7.26, 15.33], [6.69, 4.33, 15.3], [5.41, 9.44, 15.29], [4.62, 6.54, 15.28], [3.79, 3.62, 15.24], [8.75, 2.16, 15.29], [2.53, 8.68, 15.3], [1.72, 5.8, 15.29], [0.8, 2.9, 15.26], [5.87, 1.4, 15.26], [-0.38, 7.95, 15.33], [-2.5, 10.15, 15.27], [7.94, 5.55, 16.53], [5.84, 7.73, 16.49], [5.03, 4.82, 16.46], [3.76, 9.9, 16.51], [2.94, 7.0, 16.5], [2.11, 4.11, 16.44], [7.11, 2.64, 16.48], [0.85, 9.17, 16.5], [0.02, 6.28, 16.5], [-0.84, 3.38, 16.48], [4.19, 1.92, 16.44], [-2.09, 8.45, 16.49], [1.25, 1.21, 16.45], [4.11, 3.81, 9.47]], "top_of_the_easiest_route_A": [[5.29, 10.16, 20.67], [9.23, 3.09, 20.64], [7.95, 5.56, 20.82], [6.76, 7.88, 20.67], [-2.85, 10.26, 20.67], [1.11, 3.15, 20.68], [-0.32, 5.43, 20.66], [-1.41, 7.91, 20.64], [-0.14, 10.37, 20.66], [3.84, 3.27, 20.67], [2.39, 5.57, 20.67], [1.18, 7.92, 20.71], [2.51, 10.25, 20.71], [6.53, 3.37, 20.66], [5.17, 5.69, 20.64], [3.86, 7.93, 20.71], [-1.74, 6.81, 17.89], [-3.87, 8.96, 17.81], [6.26, 5.95, 17.87], [-0.41, 1.74, 17.83], [4.16, 8.18, 17.8], [3.39, 5.27, 17.8], [8.43, 3.88, 17.87], [7.55, 0.94, 17.8], [1.25, 7.51, 17.8], [0.48, 4.67, 17.81], [5.47, 3.04, 17.79], [-0.9, 9.64, 17.83], [2.5, 2.42, 17.76], [-3.46, 7.29, 18.78], [5.38, 9.48, 18.75], [4.62, 6.47, 18.8], [8.8, 2.2, 18.81], [2.51, 8.69, 18.97], [1.76, 5.81, 18.75], [6.7, 4.22, 18.77], [5.82, 1.37, 18.75], [-0.46, 7.97, 18.8], [-1.16, 5.14, 18.77], [3.79, 3.55, 18.68], [-2.59, 10.16, 18.69], [0.88, 2.96, 18.69], [-4.26, 8.4, 1.11], [-0.23, 1.31, 1.11], [-1.6, 3.64, 1.15], [-2.9, 6.07, 1.15], [-1.56, 8.42, 1.11], [2.49, 1.34, 1.1], [1.11, 3.66, 1.11], [-0.2, 6.03, 1.11], [1.12, 8.41, 1.14], [5.18, 1.37, 1.11], [3.82, 3.71, 1.11], [2.48, 6.03, 1.14], [3.86, 8.4, 1.13], [7.89, 1.32, 1.1], [6.52, 3.72, 1.15], [5.22, 6.08, 1.11], [-2.95, 7.62, 3.35], [1.12, 0.56, 3.33], [-0.24, 2.91, 3.33], [-1.59, 5.26, 3.36], [-0.22, 7.62, 3.35], [3.83, 0.57, 3.34], [2.47, 2.92, 3.34], [1.13, 5.26, 3.33], [2.5, 7.62, 3.32], [6.56, 0.56, 3.32], [5.21, 2.91, 3.35], [3.86, 5.27, 3.33], [5.22, 7.62, 3.32], [9.28, 0.55, 3.32], [7.92, 2.9, 3.34], [6.58, 5.26, 3.33], [-1.58, 6.84, 5.55], [-2.96, 9.2, 5.55], [1.13, 2.13, 5.57], [-0.22, 4.48, 5.56], [1.13, 6.85, 5.55], [-0.26, 9.2, 5.54], [3.83, 2.14, 5.56], [2.5, 4.5, 5.55], [3.86, 6.82, 5.56], [2.47, 9.2, 5.54], [6.55, 2.13, 5.55], [5.21, 4.47, 5.55], [6.58, 6.82, 5.56], [5.2, 9.18, 5.55], [9.28, 2.12, 5.56], [7.94, 4.47, 5.57], [-0.21, 6.08, 7.77], [-1.64, 8.42, 7.77], [2.44, 1.38, 7.81], [1.19, 3.75, 7.78], [2.52, 6.1, 7.77], [1.08, 8.45, 7.76], [5.14, 1.37, 7.77], [3.88, 3.72, 7.76], [5.23, 5.98, 7.78], [3.82, 8.45, 7.68], [7.89, 1.33, 7.77], [6.57, 3.66, 7.79], [-2.93, 6.02, 7.77], [-4.35, 8.38, 7.77], [-0.26, 1.34, 7.78], [-1.56, 3.66, 7.77], [1.22, 5.4, 9.93], [-0.3, 7.72, 9.93], [3.6, 0.58, 9.97], [2.75, 3.14, 9.94], [2.36, 7.9, 9.98], [6.36, 0.74, 9.93], [6.74, 5.03, 9.94], [5.29, 7.28, 10.07], [-4.62, 9.8, 9.96], [8.17, 2.69, 9.95], [-1.48, 5.21, 9.94], [-3.0, 7.53, 9.94], [0.01, 2.91, 9.94], [8.75, 2.15, 11.78], [6.67, 4.39, 11.82], [5.91, 1.4, 11.77], [4.63, 6.54, 11.79], [3.73, 3.6, 11.67], [2.98, 0.67, 11.87], [2.56, 8.67, 11.8], [1.65, 5.75, 11.84], [0.77, 2.86, 11.81], [5.44, 9.43, 11.76], [-0.38, 7.92, 11.91], [-1.29, 5.08, 11.92], [-3.31, 7.26, 11.9], [-0.88, 3.35, 12.78], [7.91, 5.57, 12.82], [7.1, 2.68, 12.72], [5.86, 7.74, 12.83], [4.95, 4.82, 12.65], [4.24, 1.91, 12.62], [3.78, 9.9, 12.79], [2.94, 6.98, 12.74], [2.07, 4.04, 12.69], [1.27, 1.16, 12.76], [0.9, 9.15, 12.78], [0.01, 6.22, 12.8], [-2.03, 8.42, 12.81], [8.36, 3.85, 14.12], [6.28, 6.03, 14.12], [5.43, 3.12, 14.05], [4.19, 8.2, 14.09], [3.36, 5.29, 14.06], [2.51, 2.41, 14.06], [7.53, 0.95, 14.09], [1.27, 7.47, 14.12], [0.41, 4.58, 14.12], [-0.42, 1.69, 14.09], [-0.82, 9.65, 14.11], [-1.67, 6.75, 14.16], [-3.76, 8.93, 14.12], [-1.26, 5.07, 15.33], [-3.36, 7.26, 15.34], [6.69, 4.34, 15.3], [5.41, 9.44, 15.3], [4.62, 6.53, 15.29], [3.78, 3.61, 15.22], [8.75, 2.15, 15.3], [2.54, 8.67, 15.3], [1.72, 5.8, 15.29], [0.81, 2.9, 15.26], [5.86, 1.4, 15.27], [-0.39, 7.94, 15.33], [-2.5, 10.14, 15.26], [7.94, 5.55, 16.53], [5.84, 7.73, 16.5], [5.02, 4.81, 16.47], [3.76, 9.9, 16.51], [2.94, 7.0, 16.5], [2.11, 4.1, 16.44], [7.11, 2.63, 16.49], [0.85, 9.17, 16.5], [0.02, 6.28, 16.5], [-0.84, 3.38, 16.48], [4.18, 1.92, 16.43], [-2.09, 8.45, 16.49], [1.25, 1.21, 16.45], [3.87, 7.68, 9.31]]}, "run_times": ["search for forms and paths on the learned potential PET-MAD, 15 runs (108 to 185 atoms): 1 to 1,784 s each on 8 vCPUs (AMD EPYC, AMD EPYC 9755, Intel Xeon).", "search for forms and paths on the learned potential PET-MAD, 2 runs (184 to 185 atoms): 33 to 9,711 s each on 16 vCPUs (AMD EPYC, AMD EPYC 9755).", "r²SCAN relaxations of forms, paths and saddles in the DFT code, 23 runs (184 to 185 atoms): 164 to 2,284 s each on 16 vCPUs (AMD EPYC, Intel Xeon).", "force constants on the learned potential PET-MAD, from which DFT's optimiser starts (184 atoms): 112 s on 8 vCPUs (AMD EPYC 9755).", "r²SCAN relaxations of forms, paths and saddles in the DFT code (184 atoms): 27 s on one H100.", "r²SCAN single point, with a search for lower electronic states, in the DFT code, 6 runs (184 to 185 atoms): 55 to 57 s each on one H100.", "PBEsol stresses of the perfect crystal, for its lattice, in the DFT code (1 atoms): 5 s on 16 vCPUs (AMD EPYC).", "PBEsol single point, with a search for lower electronic states, in the DFT code, 7 runs (108 to 185 atoms): 21 to 38 s each on one H100.", "RPBE stresses of the perfect crystal, for its lattice, in the DFT code (1 atoms): 5 s on 16 vCPUs (AMD EPYC).", "RPBE single point, with a search for lower electronic states, in the DFT code, 6 runs (108 to 185 atoms): 25 to 32 s each on one H100.", "r²SCAN single point, with a search for lower electronic states, in the DFT code, 10 runs (108 to 185 atoms): 322 to 4,699 s each on 16 vCPUs (AMD EPYC, AMD EPYC 9755, Intel Xeon, Intel Xeon Platinum 8259CL).", "r²SCAN single point, with a search for lower electronic states, in the DFT code, 2 runs (108 to 184 atoms): 49 to 69 s each on one H200.", "PBEsol single point, with a search for lower electronic states, in the DFT code, 2 runs (108 to 184 atoms): 20 to 37 s each on one H200.", "RPBE single point, with a search for lower electronic states, in the DFT code, 2 runs (108 to 184 atoms): 27 to 37 s each on one H200.", "r²SCAN relaxations of forms, paths and saddles in the DFT code, 4 runs (108 to 109 atoms): 270 to 556 s each on 8 vCPUs (AMD EPYC, Intel Xeon).", "PBEsol single point, with a search for lower electronic states, in the DFT code (109 atoms): 153 s on 16 vCPUs (Intel Xeon 6975P-C).", "RPBE single point, with a search for lower electronic states, in the DFT code, 2 runs (109 atoms): 150 to 152 s each on 16 vCPUs (Intel Xeon 6975P-C)."]}